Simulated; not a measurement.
{"formula": "Y6MnGe2S14", "space_group": "P3", "property": "altermagnetism and spin splitting", "method": {"name": "r²SCAN", "program": "dft", "known_error": "Its classing of a given order agreed with a second analysis for all 137 antiferromagnets in our tests, so it is as sure as the calculated order and structure."}, "notes": ["The remaining notes are on the crystal's structure and ground state.", "r²SCAN can choose the wrong magnetic order, or give one to a crystal that really has none."], "caution": "The crystal's structure or ground state is in some doubt; see the notes after the results.", "values": {"is_altermagnet": false, "largest_spin_moment_within_a_sphere_μB": 4.24}, "structure": {"cell": {"a": 9.789, "c": 5.872}, "sites": [["Y", "3d", 0.1392, 0.358, 0], ["Y", "3d", 0.3607, 0.2219, 0.4924], ["Mn", "1a", 0, 0, 0.6972], ["Ge", "1b", "1/3", "2/3", 0.5789], ["Ge", "1c", "2/3", "1/3", 0.0695], ["S", "1b", "1/3", "2/3", 0.205], ["S", "1c", "2/3", "1/3", 0.6966], ["S", "3d", 0.0993, 0.251, 0.4477], ["S", "3d", 0.0973, 0.5751, 0.7371], ["S", "3d", 0.2501, 0.1492, 0.93], ["S", "3d", 0.521, 0.0976, 0.229]], "relaxed_in": "r²SCAN", "starting_structure": "a guess, made by putting other elements into another crystal's structure, and relaxing or resizing it with learned potentials"}, "ground_state": {"method": "r²SCAN", "program": "dft", "energy_above_hull_meV_per_atom": 0, "magnetic_order": "antiferromagnetic"}, "notes_on_the_results": {"notes": ["In the calculated order, spins are opposed in all of the Mn–Mn pairs at 5.87 Å. The real crystal's pattern can be another.", "It isn't an altermagnet, since a translation takes one spin's atoms to the other's, which makes the two spins' bands the same at every k-point. None of the orders that were searched is one.", "The remaining notes are on the crystal's structure and ground state.", "Without a U, the gap in r²SCAN of a compound with moments on an open d shell can be several times too narrow."]}}